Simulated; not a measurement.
{"material": "Pnma IrSi(011) on Cmcm InPO₄(010)", "family": "metals on semiconductors and insulators", "design": {"substrate": "InPO4", "film": "IrSi", "fit": 1}, "method": "One abrupt interface between two stoichiometric slabs in vacuum, at 0 K, with the film strained to the substrate. Indices are on the axes of each space group's standard setting. Each crystal was relaxed beforehand in r²SCAN+rVV10 in VASP. The learned potential PET-MAD ranked its faces and endings, and with D3 chose the arrangement, and but for magnetic metals and some other magnets set the film's thinning and inner displacements and each slab's far face, which DFT holds as they are. r²SCAN+rVV10 in our DFT code (PAW, 480 eV, dipole correction) relaxed up to 6 Å on each side of the interface, and the same atoms of each slab alone, for up to three pairs of endings. The values are those of the pair with the highest work of separation less the cost of its two cuts, which is the potential's less what the bare slabs gain in DFT. Band edges are those of the unstrained bulk crystals in HSE06, plus any spin–orbit shift from r²SCAN in VASP, lined up by the atoms' potentials in each slab's middle, and followed to the interface along any field there.", "check_against_measurements": {"summary": "The barriers were compared with published measurements on 249 pairs, whatever face was measured and with a pair's two barriers related by its measured gap, and were 0.45 eV off for electrons and 0.53 for holes (root mean square), with the largest misses on wide gaps. Their differences between two substrates under one metal beat predicting none, though for electrons only narrowly without the gaps of over 5 eV, but those between two metals on one substrate didn't: they were 0.44 eV off against 0.38, though 70% of those measured at 0.2 eV or more had the right sign. The works were compared with those of 62 pairs, mostly from liquid drops on ceramics or glass and then raised by 28% (the median by which the solid metals' calculated surface energies exceed their liquids' measured surface tensions), and were 0.76 J/m² too high on average, most of all on nitrides, SiC and diamond, and their differences were worse than predicting none (1.04 against 0.54 J/m²). The dipole is unchecked. Where two metals' barriers were calculated to differ by 0.65 eV or more, the measured difference was typically a third of that, so a ranking of metals is the calculation's, and may not hold in real contacts. The 25 electron barriers that were calculated at 0.6 eV or less, with 1.5 eV or more for holes, were 0.5 eV too low on average. About a fifth of the library was added after this comparison: most of its magnets, ordered alloys and semimetals, every crystal of over 24 atoms, and those with Pr, Nd or a noble gas. Eleven electron barriers with those metals, seven of them Cr's, were then 0.77 eV off, or 0.43 without Cr on BN, which was 2.2 eV too low. Three more were stopped unfinished.", "properties": {"electron barrier": {"bar": "missed, with an error in a change of substrate of 0.63 eV, against a bar of 0.40 and 1.31 for predicting no change", "least_change_taken_as_resolved": "0.65 eV"}, "hole barrier": {"bar": "missed, with an error in a change of substrate of 0.80 eV, against a bar of 0.40 and 1.71 for predicting no change", "least_change_taken_as_resolved": "0.8 eV"}}, "failed": {"a barrier's change between two metals on one substrate": "an error of 0.44 eV, against a bar of 0.40 and 0.38 for predicting no change", "work of separation": "an error in a change of 1.04 J/m², against a bar of 0.45 and 0.54 for predicting no change"}}, "known_limit": "Against measurements of liquid metals on crystals with a gap, this method's works of separation did worse than predicting no change. They are those of ideal, clean faces, and can be many times the measured ones, above all on diamond, SiC and nitrides.", "warnings": ["Nothing tests how far the two crystals would react in time, or whether this interface could be grown. Other faces, endings or oxygen contents can give very different values."], "substrate": {"formula": "InPO4", "space_group": "Cmcm", "lattice_lengths_A": [5.329, 7.944, 6.783], "face": "(010)", "cells_in_the_ending": 1, "outer_planes_before_relaxing": "O₂, P at 0.8 Å, In₂O₂ at 1.8 Å, O₂ at 2.2 Å", "on_the_relaxed_bare_face": "each element's outermost atom lies at a depth of 0.0 Å for O, 1.0 Å for P and 2.0 Å for In", "hse06_gap_eV": 4.53, "r2scan_rvv10_gap_without_spin_orbit_coupling_eV": 3.34, "spin_orbit_coupling_included": true, "bare_ionisation_energy_eV": 9.99, "bare_electron_affinity_eV": 5.46}, "film": {"formula": "IrSi", "space_group": "Pnma", "lattice_lengths_A": [5.529, 3.248, 6.244], "face": "(011)", "cells_in_the_ending": 1, "outer_planes_before_relaxing": "Si₂, Ir₄ at 0.9 Å, Si₂ at 1.8 Å, Si₂ at 2.9 Å", "on_the_relaxed_bare_face": "each element's outermost atom lies at a depth of 0.0 Å for Si and 0.7 Å for Ir", "note": "The lattice lengths are the unstrained crystal's, and the bare levels the strained film's.", "bare_work_function_eV": 4.77}, "fit": "1 cell of IrSi(011) on 1 of InPO₄(010), with [100] along [100], in 36.1 Å² and 92 atoms; the film is strained by −3.6% and −3.6% in the plane and +4.7% along its normal", "values": {"electron_barrier_eV": 1.92, "hole_barrier_eV": 2.61, "work_of_separation_J_per_m2": 1.64, "shortest_distance_across_A": 1.69, "interface_dipole_eV": -2.61}, "standard_errors": {}, "definitions": {"electron_barrier_eV": "The substrate's conduction edge less the Fermi level.", "hole_barrier_eV": "The Fermi level less the substrate's valence edge.", "work_of_separation_J_per_m2": "The energy to part the interface into two relaxed slabs, with the film still strained.", "shortest_distance_across_A": "The shortest distance between an atom of the substrate and one of the film.", "interface_dipole_eV": "How far joining raises the film's levels against the substrate's, from where a common vacuum level puts them."}, "search": ["the learned potential PET-MAD, with D3's dispersion, relaxed 32 placings, and has a work of separation of 1.60 J/m² for this one", "InPO₄ ends, before relaxing and in one cell of its face, in O₂, P at 0.8 Å, In₂O₂ at 1.8 Å, O₂ at 2.2 Å", "IrSi ends, before relaxing and in one cell of its face, in Si₂, Ir₄ at 0.9 Å, Si₂ at 1.8 Å, Si₂ at 2.9 Å"], "other_endings": [], "bonding": "shortest distance across 1.69 Å (Si–O, the film's atom first); contacts within 1.17 times their covalent radii and 0.7 Å of both atoms' shortest: Si–O 5.5 per nm² at 1.69 Å", "structure": {"cell_A": [[5.329, 0.0, 0.0], [0.0, 6.783, 0.0], [0.0, 0.0, 46.08]], "symbols": "O O P O O In In O O P O O O O P O O In In O O P O O O O P O O In In O O P O O O O P O O In In O O P O O O O P O O In In O O P O O Si Si Ir Ir Ir Ir Si Si Si Si Ir Ir Ir Ir Si Si Si Si Ir Ir Ir Ir Si Si Si Si Ir Ir Ir Ir Si Si", "substrate_atoms": 60, "positions_from_the_learned_potential_A": [[3.4, 3.79, 7.06], [3.39, 6.38, 7.06], [2.89, 5.09, 7.69], [1.31, 5.08, 7.95], [3.7, 5.09, 9.06], [5.06, 3.43, 8.6], [5.05, 6.75, 8.6], [3.81, 1.7, 8.8], [1.2, 1.69, 8.75], [2.5, 1.69, 9.68], [2.55, 2.97, 10.48], [2.55, 0.42, 10.48], [0.04, 3.78, 10.64], [0.04, 6.4, 10.64], [0.01, 5.09, 11.4], [4.06, 5.09, 12.31], [1.27, 5.09, 12.31], [2.66, 3.39, 12.54], [2.66, 0.0, 12.54], [1.27, 1.7, 12.78], [4.06, 1.7, 12.78], [0.0, 1.7, 13.69], [0.0, 2.99, 14.47], [0.0, 0.41, 14.47], [2.66, 3.8, 14.58], [2.66, 6.38, 14.58], [2.66, 5.09, 15.37], [1.39, 5.09, 16.28], [3.94, 5.09, 16.28], [0.0, 3.39, 16.51], [0.0, 0.0, 16.51], [3.94, 1.7, 16.75], [1.39, 1.7, 16.75], [2.66, 1.7, 17.66], [2.66, 2.99, 18.44], [2.66, 0.41, 18.44], [0.0, 3.8, 18.56], [0.0, 6.38, 18.56], [0.0, 5.09, 19.34], [4.06, 5.09, 20.25], [1.27, 5.09, 20.25], [2.66, 3.39, 20.49], [2.66, 0.0, 20.49], [1.27, 1.7, 20.72], [4.06, 1.7, 20.72], [5.33, 1.8, 21.63], [5.32, 3.25, 22.11], [5.32, 0.78, 22.73], [2.67, 3.96, 22.54], [2.69, 6.54, 22.54], [2.75, 5.26, 23.33], [1.53, 5.26, 24.33], [4.04, 5.26, 24.21], [0.16, 3.71, 24.06], [0.09, 0.24, 24.93], [4.09, 2.52, 25.09], [1.58, 2.2, 24.67], [2.71, 2.37, 25.68], [2.31, 3.61, 26.55], [2.77, 1.05, 26.52], [0.41, 2.17, 39.02], [4.84, 5.56, 39.02], [1.34, 0.17, 38.27], [3.92, 3.56, 38.29], [1.25, 4.13, 38.09], [4.01, 0.74, 38.09], [2.24, 2.14, 37.21], [3.01, 5.53, 37.21], [0.3, 0.52, 36.21], [4.96, 3.91, 36.22], [1.31, 5.36, 35.3], [3.94, 1.96, 35.3], [1.28, 2.42, 35.02], [3.97, 5.81, 35.03], [2.25, 0.46, 34.15], [3.01, 3.85, 34.15], [0.38, 5.63, 33.15], [4.93, 2.29, 33.14], [1.31, 3.7, 32.15], [3.95, 0.3, 32.28], [1.27, 0.74, 32.03], [3.99, 4.2, 32.01], [2.32, 5.64, 31.01], [3.0, 2.2, 31.23], [0.32, 4.15, 30.0], [4.89, 0.64, 30.07], [1.35, 2.09, 29.44], [3.87, 5.51, 29.11], [1.22, 6.05, 28.95], [3.99, 2.66, 29.22], [2.22, 3.97, 28.2], [3.0, 0.76, 28.18]], "relaxed_positions_A": [[3.4, 3.79, 7.06], [3.39, 6.38, 7.06], [2.89, 5.09, 7.69], [1.31, 5.08, 7.95], [3.7, 5.09, 9.06], [5.06, 3.43, 8.6], [5.05, 6.75, 8.6], [3.81, 1.7, 8.8], [1.2, 1.69, 8.75], [2.5, 1.69, 9.68], [2.55, 2.97, 10.48], [2.55, 0.42, 10.48], [0.04, 3.78, 10.64], [0.04, 6.4, 10.64], [0.01, 5.09, 11.4], [4.06, 5.09, 12.31], [1.27, 5.09, 12.31], [2.66, 3.39, 12.54], [2.66, 0.0, 12.54], [1.27, 1.7, 12.78], [4.06, 1.7, 12.78], [0.0, 1.7, 13.69], [0.0, 2.99, 14.47], [0.0, 0.41, 14.47], [2.66, 3.8, 14.58], [2.66, 6.38, 14.58], [2.66, 5.09, 15.37], [1.39, 5.09, 16.28], [3.94, 5.09, 16.28], [0.0, 3.39, 16.51], [0.0, 0.0, 16.51], [3.94, 1.7, 16.75], [1.39, 1.7, 16.75], [2.66, 1.7, 17.66], [2.66, 2.99, 18.44], [2.66, 0.41, 18.44], [0.0, 3.8, 18.56], [0.0, 6.38, 18.56], [0.0, 5.09, 19.34], [4.06, 5.09, 20.25], [1.27, 5.09, 20.25], [2.66, 3.39, 20.49], [2.66, 0.0, 20.49], [1.27, 1.7, 20.72], [4.06, 1.7, 20.72], [5.33, 1.8, 21.64], [5.32, 3.27, 22.09], [5.32, 0.8, 22.76], [2.67, 3.95, 22.53], [2.7, 6.53, 22.52], [2.76, 5.26, 23.32], [1.55, 5.25, 24.32], [4.06, 5.25, 24.17], [0.18, 3.7, 24.05], [0.13, 0.19, 25.04], [4.12, 2.58, 25.15], [1.62, 2.21, 24.64], [2.71, 2.4, 25.68], [2.26, 3.61, 26.55], [2.77, 1.07, 26.51], [0.39, 2.33, 39.03], [4.82, 5.73, 39.03], [1.32, 0.33, 38.29], [3.89, 3.72, 38.3], [1.22, 4.3, 38.1], [3.98, 0.9, 38.1], [2.22, 2.31, 37.22], [2.99, 5.69, 37.22], [0.28, 0.69, 36.22], [4.93, 4.08, 36.23], [1.29, 5.52, 35.32], [3.92, 2.13, 35.32], [1.26, 2.59, 35.04], [3.95, 5.98, 35.04], [2.22, 0.63, 34.16], [2.99, 4.02, 34.16], [0.33, 5.77, 33.17], [4.92, 2.43, 33.17], [1.3, 3.84, 32.19], [3.93, 0.45, 32.31], [1.26, 0.86, 32.01], [3.98, 4.34, 31.96], [2.28, 5.76, 30.96], [2.98, 2.33, 31.21], [0.32, 4.17, 30.02], [4.86, 0.65, 30.08], [1.33, 2.09, 29.42], [3.87, 5.51, 29.06], [1.18, 6.05, 28.87], [3.98, 2.66, 29.17], [2.2, 4.0, 28.19], [2.98, 0.76, 28.16]], "largest_force_eV_per_A": 0.043}, "run_times": ["structure search with the learned potential PET-MAD and D3 (92 atoms): 352 s on 16 vCPUs (AMD EPYC).", "r²SCAN+rVV10 potentials and edges of a bulk crystal in our DFT code (12 atoms): 8 s on 16 vCPUs (AMD EPYC).", "HSE06 band edges of a bulk crystal in our DFT code (12 atoms): 18 s on 16 vCPUs (AMD EPYC).", "r²SCAN+rVV10 relaxation of a slab in our DFT code, 3 runs (32 to 92 atoms): 65 to 291 s each on 16 vCPUs (AMD EPYC).", "r²SCAN+rVV10 single point of a slab in our DFT code, 3 runs (32 to 92 atoms): 66 to 184 s each on 16 vCPUs (AMD EPYC)."]}